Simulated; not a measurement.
{"material": "amorphous Al₅₃Sr₃₀Si₁₇ oxide", "family": "silicate, aluminate and oxynitride glasses", "design": {"Al": 53, "Mg": 0, "Sr": 30, "La": 0, "Y": 0, "Sc": 0, "Ta": 0, "Ti": 0, "nitrogen": 0}, "nominal_atomic_percent": {"Al": 21.77, "Sr": 12.32, "Si": 6.98, "O": 58.93}, "method": "One small cell of this glass, which a learned potential quenched from the melt. r²SCAN in the DFT code relaxed the atoms without spin, in a cell whose volume the potential had set, and HSE06 was run on the result. A gap lies between a cell's highest filled and lowest empty levels at Γ, so tail and defect states count. The formation energy is from the elements' crystals and O₂ and N₂ molecules, with no correction. The quench is many orders of magnitude faster than any real melt's, and the glass has no hydrogen or pores, so a deposited film may be denser or lighter. This composition may crystallise or unmix when it is really melted.", "check_against_measurements": "None of these values has been checked against measurements.", "atoms_in_the_cell": {"Al": 18, "O": 47, "Si": 5, "Sr": 10}, "shows_crystalline_order": false, "formation_energy_ev_per_atom": -3.178, "r2scan_gap_ev": 4.093, "hse06_gap_ev": 5.14, "relaxation": {"converged": true, "steps": 5, "energy_change_ev": -0.068, "largest_force_left_ev_per_angstrom": 0.052}, "structure_from_the_learned_potential": {"cubic_cell_side_angstrom": 10.403, "positions_angstrom": {"Al": [[9.711, 3.483, 5.296], [4.95, 1.917, 1.901], [8.498, 5.819, 6.571], [0.33, 4.35, 8.051], [0.624, 10.154, 6.189], [6.414, 1.899, 9.562], [7.061, 3.111, 6.859], [10.144, 3.393, 2.158], [2.662, 8.64, 6.806], [1.387, 2.538, 10.314], [5.289, 6.12, 3.137], [9.857, 6.04, 3.545], [7.448, 8.114, 3.591], [10.253, 9.164, 3.224], [4.219, 3.74, 10.054], [2.316, 7.56, 3.705], [9.03, 0.931, 8.113], [6.415, 7.709, 0.721]], "O": [[3.476, 9.636, 8.175], [5.858, 8.924, 7.243], [7.166, 4.833, 7.054], [1.345, 3.3, 1.514], [2.923, 2.672, 9.48], [5.45, 0.685, 8.767], [0.099, 3.299, 9.407], [5.446, 2.845, 6.162], [3.767, 7.08, 2.802], [7.707, 2.144, 8.284], [6.289, 7.023, 4.22], [4.805, 4.711, 4.137], [9.487, 5.016, 2.162], [8.313, 9.924, 7.313], [7.194, 9.418, 4.894], [0.164, 1.0, 7.321], [3.382, 7.124, 7.726], [3.83, 5.475, 9.764], [5.782, 3.547, 9.316], [1.218, 6.173, 3.698], [10.218, 10.197, 4.616], [9.168, 2.185, 1.304], [9.513, 10.115, 1.966], [7.558, 7.088, 9.931], [6.73, 8.753, 2.124], [3.866, 0.525, 2.164], [4.206, 3.439, 1.372], [1.524, 8.844, 2.809], [5.247, 8.578, 9.901], [9.076, 0.242, 9.76], [9.566, 5.659, 7.951], [8.24, 2.634, 5.654], [3.043, 7.806, 5.252], [9.248, 5.272, 5.034], [6.007, 6.124, 1.513], [5.556, 2.144, 3.606], [0.581, 3.701, 6.437], [10.223, 2.791, 3.784], [7.932, 7.474, 6.647], [3.218, 2.847, 4.93], [0.889, 8.613, 7.056], [6.373, 1.683, 0.885], [1.874, 5.158, 8.133], [0.966, 0.862, 0.434], [9.196, 7.707, 3.446], [1.79, 7.164, 10.027], [2.389, 10.319, 5.786]], "Si": [[4.802, 3.154, 4.668], [9.742, 0.745, 0.732], [5.058, 9.553, 8.577], [2.648, 6.318, 8.943], [7.347, 8.974, 6.479]], "Sr": [[7.848, 4.758, 0.204], [2.765, 9.404, 0.528], [1.899, 1.311, 3.569], [5.782, 6.419, 8.206], [4.749, 9.349, 3.915], [9.641, 8.013, 8.806], [2.511, 5.197, 5.712], [8.028, 1.225, 3.622], [2.528, 5.358, 1.564], [3.163, 1.682, 7.248]]}}, "structure_relaxed_by_dft": {"cubic_cell_side_angstrom": 10.403, "positions_angstrom": {"Al": [[9.718, 3.491, 5.291], [4.968, 1.91, 1.892], [8.487, 5.828, 6.568], [0.309, 4.344, 8.044], [0.632, 10.131, 6.196], [6.439, 1.887, 9.549], [7.06, 3.119, 6.851], [10.153, 3.419, 2.151], [2.655, 8.607, 6.811], [1.368, 2.547, 10.287], [5.285, 6.141, 3.158], [9.846, 6.032, 3.551], [7.431, 8.128, 3.603], [10.261, 9.162, 3.228], [4.215, 3.699, 10.033], [2.313, 7.536, 3.702], [9.043, 0.942, 8.113], [6.433, 7.748, 0.733]], "O": [[3.48, 9.621, 8.157], [5.859, 8.906, 7.249], [7.142, 4.845, 7.021], [1.342, 3.325, 1.485], [2.909, 2.654, 9.467], [5.462, 0.671, 8.768], [0.068, 3.278, 9.38], [5.451, 2.843, 6.148], [3.768, 7.1, 2.799], [7.717, 2.153, 8.274], [6.273, 7.05, 4.243], [4.811, 4.716, 4.134], [9.446, 5.023, 2.164], [8.311, 9.941, 7.311], [7.189, 9.429, 4.905], [0.189, 0.97, 7.337], [3.391, 7.093, 7.72], [3.838, 5.434, 9.737], [5.772, 3.523, 9.287], [1.212, 6.149, 3.689], [10.213, 10.192, 4.622], [9.179, 2.19, 1.33], [9.529, 10.108, 1.959], [7.548, 7.099, 9.938], [6.729, 8.79, 2.147], [3.868, 0.536, 2.182], [4.233, 3.436, 1.355], [1.529, 8.833, 2.822], [5.234, 8.589, 9.915], [9.041, 0.265, 9.772], [9.558, 5.659, 7.938], [8.255, 2.63, 5.655], [3.029, 7.781, 5.254], [9.231, 5.27, 5.034], [6.019, 6.167, 1.542], [5.588, 2.17, 3.589], [0.589, 3.703, 6.428], [10.236, 2.814, 3.778], [7.952, 7.49, 6.649], [3.235, 2.833, 4.902], [0.889, 8.593, 7.059], [6.381, 1.68, 0.87], [1.847, 5.159, 8.15], [0.957, 0.87, 0.43], [9.185, 7.709, 3.451], [1.85, 7.153, 10.043], [2.4, 10.3, 5.768]], "Si": [[4.814, 3.157, 4.655], [9.735, 0.754, 0.735], [5.053, 9.544, 8.583], [2.663, 6.297, 8.942], [7.353, 8.982, 6.491]], "Sr": [[7.753, 4.777, 0.291], [2.771, 9.413, 0.542], [1.898, 1.329, 3.544], [5.79, 6.411, 8.21], [4.706, 9.378, 3.973], [9.642, 7.983, 8.804], [2.505, 5.201, 5.747], [8.044, 1.236, 3.62], [2.578, 5.356, 1.547], [3.164, 1.667, 7.234]]}}, "run_times": ["a learned potential's quench at 7 K/ps in LAMMPS, 4 melts to a run, 4 runs (397 to 404 atoms): 3,441 to 3,460 s each on 4 vCPUs (AMD EPYC).", "a learned potential's quench of 6 small cells in LAMMPS (83 atoms): 175 s on 4 vCPUs (AMD EPYC).", "r²SCAN relaxation, 6 runs (80 to 83 atoms): 26 to 61 s each on 16 vCPUs (AMD EPYC, Intel Xeon).", "r²SCAN single point, 6 runs (80 to 83 atoms): 9 to 11 s each on 16 vCPUs (AMD EPYC).", "HSE06 single point, 6 runs (80 to 83 atoms): 20 to 25 s each on 16 vCPUs (AMD EPYC)."]}